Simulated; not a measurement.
{"series": "Diffusion of the host's own atoms along grain boundaries of Co (hcp)", "what_changes": "the boundary", "about": "These values are gathered from the members' own records, and the series may have further members that aren't given here. A pair of members is compared in the methods that have both. The methods disagree on it if two put it in opposite orders, each by more than any stated margin, and it's otherwise too close to tell if one is within that margin. Signs are counted likewise. A percentage is null where the mean size is within the margin. Agreement between methods doesn't show that they're right.", "quantities": [{"quantity": "activation energy in the easiest direction, in eV", "methods_and_checks": ["Each activation energy counts from the lowest state in its own cell, so a boundary that binds the mover can have a higher one than the crystal and still carry more. H, B, C, N and O were made to travel only as interstitials. This sort missed its lab check, of activation energies in metals. Differences between guests in one metal were off by 0.41 eV, or 148% of their measured size. Differences between metals' self-diffusion were off by 0.50 eV, or 54% of their measured size. Most guests' measurements are of the triple product, which includes segregation, and were compared with the route's top over the guest in the perfect crystal. The median of three of our higher-energy boundaries stood for a polycrystal. Each was taken in its easiest direction, though a real polycrystal needs the harder ones too."], "members": [{"member": "(10-11)[1-210] symmetric tilt boundary"}, {"member": "(11-21)[1-100] symmetric tilt boundary"}, {"member": "(10-13)[1-210] symmetric tilt boundary"}, {"member": "(10-12)[1-210] symmetric tilt boundary"}, {"member": "(11-22)[1-100] symmetric tilt boundary"}, {"member": "Σ7 (21-30)[0001] symmetric tilt boundary"}, {"member": "Σ13 (31-40)[0001] symmetric tilt boundary"}]}, {"quantity": "activation energy in the easiest direction less the perfect crystal's, in eV", "methods_and_checks": ["Each activation energy counts from the lowest state in its own cell, so a boundary that binds the mover can have a higher one than the crystal and still carry more. H, B, C, N and O were made to travel only as interstitials. This sort missed its lab check, of activation energies in metals. Differences between guests in one metal were off by 0.41 eV, or 148% of their measured size. Differences between metals' self-diffusion were off by 0.50 eV, or 54% of their measured size. Most guests' measurements are of the triple product, which includes segregation, and were compared with the route's top over the guest in the perfect crystal. The median of three of our higher-energy boundaries stood for a polycrystal. Each was taken in its easiest direction, though a real polycrystal needs the harder ones too."], "members": [{"member": "(10-11)[1-210] symmetric tilt boundary"}, {"member": "(11-21)[1-100] symmetric tilt boundary"}, {"member": "(10-13)[1-210] symmetric tilt boundary"}, {"member": "(10-12)[1-210] symmetric tilt boundary"}, {"member": "(11-22)[1-100] symmetric tilt boundary"}, {"member": "Σ7 (21-30)[0001] symmetric tilt boundary"}, {"member": "Σ13 (31-40)[0001] symmetric tilt boundary"}]}]}